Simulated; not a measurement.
{"film": "amorphous Ga–Zn oxide (Ga:Zn = 2:1)", "defect": "one H in an oxygen vacancy", "series": "Single H atoms in oxygen vacancies in amorphous Ga–Zn oxide (Ga:Zn = 2:1), from site to site", "method": "Plane-wave PAW DFT in our DFT code, at the one k-point (¼, ¼, ¼) and at the film's own fixed lattice. r²SCAN found the structures, with the middle of a smooth cutoff at 330 eV in the searches and then at 540 eV. HSE06, DD-PBE0 and HISS are single points at those structures, at 510 eV. DD-PBE0 has 1/ε∞ = 0.313 of exact exchange, by the film's calculated ε∞, and HISS is a double range-separated hybrid. An even number of electrons was relaxed without spin, and then tested for a lower magnetic state in r²SCAN, but in the hybrids only at saddles with a narrow gap. \"HSE06, relaxed\" is no single point, but has each structure converged again in HSE06. At each charge DFT relaxed starting structures about the site, and for a full shell that stayed there a learned potential proposed more. The lowest form at the site was taken, which needn't be the lowest in the cell. Where hops were searched, it then settled, step by step, into any lower minimum that it reaches with its electrons kept, either over less than 0.2 eV or, if that minimum is no hop away, by a way no higher than its lowest hop. Values are for the settled form unless they say otherwise. Only forms with the H on metal were searched, and a hydroxyl beside trapped electrons may lie lower. Further electrons count as the defect's if a metal within 4.2 Å of the H has a good share of them, so their trap may be a new bond beside it. Some starts at −1 moved metals or an O by 1 to 3 Å to make room for one, and how fast such a form arises is unknown. The learned potential followed up only the first round of those starts, and only where that gave a new or lower form. A hop moves an O or H by over 1.5 Å to another site, or changes what an H is bonded to. It keeps any trapped electrons at every minimum and saddle on its way, and in r²SCAN has a barrier back of at least 0.15 eV. Its barrier is r²SCAN's highest saddle over the start, with no zero-point energy or correction for images. Where it has several, those within 0.1 eV of that one were tested too, and some lower ones, as where its prefactor is large. Its rate adds the waiting time over any of them that lengthens the wait by a quarter or more in some method. An untested one may still be the slowest. A rate is along that one way, and counts no time in any minimum but the start. A hop's end may fall further. A single hop may be undone, so these aren't the activation energies of diffusion. Climbing-image nudged elastic bands (NEBs) ran towards the likeliest neighbouring minima. A saddle was sought at each hump, and any that converged was relaxed down both sides, until saddles, or NEBs with no hump, joined the two ends, or a few rounds had run. The lowest hops found are given, with each sort of end in turn. Rates are from harmonic transition-state theory with quantum modes and no thermal expansion, times Skodje and Truhlar's tunnelling factor for a parabolic barrier. A prefactor is one saddle's rate divided by exp(−barrier/kT), so it includes the zero-point energy, which the barrier leaves out. Every method's rate has r²SCAN's prefactor, in which any other mode within 15 cm⁻¹ of zero counts as 15. The modes are the whole cell's, at the lower cutoff. Structures and charges are r²SCAN's. In, Ga and Zn count as bonded to O within 2.65, 2.35 and 2.5 Å, and to H within 2.45, 2.2 and 2.25. A bond to O is broken or made if it passes that by 0.15 Å on both sides. Coordinates are in Å from the O, the vacant site, the H or the middle of two H.", "film's_making": "The film is modelled by 8 cubic, periodic and stoichiometric cells of 168 atoms, with no surface and no hydrogen of their own. A learned potential cooled each from a melt, at 10 K/ps from 1,900 to 700 K, at no pressure. r²SCAN relaxed the cells to zero pressure, though a cube keeps a shear stress of about 1 GPa, and aged them: it put a vacancy (neutral, and +2) or a proton at each O, or a hydride beside each metal atom, relaxed, undid that and relaxed again, and kept any form that was over 0.04 eV lower with no O–O or metal–metal bond. A wider search can still find lower ones. A sputtered or ALD film isn't made so, and its structure may differ.", "known_errors": "At 34 sites r²SCAN's search was repeated with twice the effort and another seed. Of their 50 lowest barriers, 37 stayed within 0.05 eV. The rest moved by a median of 24%, and three several-fold, mostly as the defect began in another form. At the full cutoff and with opposite finite differences, 12 hops' r²SCAN prefactors moved by 0.08 of a decade (root mean square; 20%), but the harmonic approximation itself wasn't tested. Converged again in cells eight times as large, in r²SCAN at the lower cutoff, 61 barriers moved by 0.10 eV (root mean square; 12% of their mean), and most where the defect rearranges the film widely. Nine more had saddles whose filled level lay over r²SCAN's conduction edge or within 0.3 eV of it, and at least four of those ionised. Even with their electrons kept at the defect, the nine fell by 25% on average (17% in HSE06 at those structures), and two by over 75%. At the same structures, 31 r²SCAN barriers differed in VASP by 0.05 eV (root mean square; 6%). Against the RPA at the same structures, 36 barriers of defects with H were on average 12% lower in r²SCAN, and 7 to 8% in HSE06 and DD-PBE0, while HISS's scattered by 12%. For 24 of bare vacancies, the root mean square difference was 5% in HSE06 and DD-PBE0, 10% in r²SCAN and 14% in HISS.", "lab_check": "We found no measured barrier or rate that is known to be this defect's, so these values are unchecked. Models of films' anneals and transistors' drift that were built on like calculations have missed their tests against measurements.", "cell": {"atoms": "Ga48 Zn24 O96", "side_Å": 12.79, "film's_density_g/cm³": 5.08}, "site": "cell 5, site 152 (Ga2Zn), an O that was chosen at random, apart from its cell's others", "charges": [{"charge": "+1", "start": {"vacant_O_site_in_the_perfect_film": {"its_metals_(and_how_many_O_each_has)": "Ga at 1.81 Å (4 O), Ga at 1.81 Å (4 O), Zn at 1.94 Å (4 O)", "Bader_charge_e": -1.32, "electron's_potential_energy_over_the_mean_at_O_eV": -0.08}, "hydrogen_is": "H on metal", "hydrogen": [{"nearest_O_Å": 2.311, "its_metals": "Zn at 1.64 Å (3 O), Ga at 1.69 Å (4 O)", "Bader_charge_e": -0.45}]}, "search": "36 relaxations at neighbouring places, 28 NEBs and 33 saddles", "hops": [{"hop": "H moves among the metals", "saddles_on_the_way": 2, "H_moves_Å": [2.96], "film's_change": {"furthest_move": "O by 1.75 Å", "move_over_0.5_Å": "6 O, 2 Zn and 1 Ga", "bonds_broken": "3 Ga–O and 4 Zn–O", "bonds_made": "4 Ga–O and 4 Zn–O"}, "saddle": {"its_unstable_mode_moves_most": "H", "hydrogen": [{"nearest_O_Å": 2.078, "its_metals": "Ga at 1.52 Å (3 O), Zn at 1.84 Å (4 O)", "Bader_charge_e": -0.38}], "atoms_within_3.5_Å_of_the_moving_H_xyz": "H 0.00 0.00 0.00; Ga -0.10 -1.45 -0.43; Zn -0.85 1.41 0.84; O 0.83 1.88 -0.31; O -0.73 -0.14 2.38; O 0.50 -1.33 -2.23; Zn 2.49 0.91 0.00; O -2.66 0.68 0.56; O -1.68 -2.34 0.20; O 1.00 -2.69 0.27; Zn -2.77 -0.59 -0.88; Ga 1.05 0.21 2.79; O -1.84 0.39 -2.38; O 2.63 0.13 1.82; Ga -0.45 -0.21 -3.36; Ga 0.31 3.12 -1.53", "imaginary_wavenumber_cm⁻¹": 71}, "end": {"hydrogen_is": "H on metal", "hydrogen": [{"nearest_O_Å": 2.258, "its_metals": "Ga at 1.58 Å (3 O), Zn at 2.03 Å (3 O), Ga at 2.09 Å (4 O)", "Bader_charge_e": -0.45}]}, "end_over_the_start_eV": {"r²SCAN": 0.57, "HSE06": 0.61, "DD-PBE0": 0.71, "HISS": 0.83, "HSE06, relaxed": 0.61}, "barrier_eV": {"r²SCAN": 0.74, "HSE06": 0.76, "DD-PBE0": 0.83, "HISS": 0.9, "HSE06, relaxed": 0.77}, "barrier's_range_across_methods": {"eV": 0.17, "percent_of_their_mean": 21}, "zero-point_change_eV": -0.07, "rates": {"100 °C": {"prefactor_THz": 100.0, "log10_of_the_rate_per_second": {"r²SCAN": 4.1, "HSE06": 3.7, "DD-PBE0": 2.9, "HISS": 1.8, "HSE06, relaxed": 3.6}, "range_in_decades": 2.2, "H's_rate_over_D's": 1.0}, "250 °C": {"prefactor_THz": 80.0, "log10_of_the_rate_per_second": {"r²SCAN": 6.8, "HSE06": 6.5, "DD-PBE0": 6.0, "HISS": 5.2, "HSE06, relaxed": 6.5}, "range_in_decades": 1.6, "H's_rate_over_D's": 1.0}, "400 °C": {"prefactor_THz": 74.0, "log10_of_the_rate_per_second": {"r²SCAN": 8.4, "HSE06": 8.1, "DD-PBE0": 7.7, "HISS": 7.1, "HSE06, relaxed": 8.1}, "range_in_decades": 1.2, "H's_rate_over_D's": 1.0}}}, {"hop": "H moves among the metals", "saddles_on_the_way": 1, "H_moves_Å": [2.63], "film's_change": {"furthest_move": "Ga by 1.17 Å", "move_over_0.5_Å": "1 Ga and 2 O", "bonds_broken": "2 Ga–O", "bonds_made": "1 Ga–O and 1 Zn–O"}, "saddle": {"its_unstable_mode_moves_most": "H", "hydrogen": [{"nearest_O_Å": 2.465, "its_metals": "Zn at 1.60 Å (3 O)", "Bader_charge_e": -0.42}], "atoms_within_3.5_Å_of_the_moving_H_xyz": "H 0.00 0.00 0.00; Zn -0.59 0.19 -1.47; O -2.02 0.46 1.34; Zn -0.81 2.06 1.28; O 1.08 1.21 -2.10; Ga -2.06 -1.41 0.96; Ga 1.79 2.11 -0.69; O -0.70 -2.59 1.29; O -2.56 0.66 -1.40; O 0.52 -0.19 2.95; O 0.59 2.99 0.31; O 2.71 1.25 0.71; O -0.76 -1.31 -2.71; Ga 2.03 0.83 2.41", "imaginary_wavenumber_cm⁻¹": 124}, "end": {"hydrogen_is": "H on metal", "hydrogen": [{"nearest_O_Å": 2.548, "its_metals": "Ga at 1.57 Å (3 O), Zn at 2.08 Å (4 O)", "Bader_charge_e": -0.41}]}, "end_over_the_start_eV": {"r²SCAN": 0.09, "HSE06": 0.09, "DD-PBE0": 0.08, "HISS": 0.02, "HSE06, relaxed": 0.09}, "barrier_eV": {"r²SCAN": 0.78, "HSE06": 0.8, "DD-PBE0": 0.82, "HISS": 0.86, "HSE06, relaxed": 0.79}, "barrier's_range_across_methods": {"eV": 0.08, "percent_of_their_mean": 10}, "zero-point_change_eV": -0.07, "rates": {"100 °C": {"prefactor_THz": 67.0, "log10_of_the_rate_per_second": {"r²SCAN": 3.3, "HSE06": 3.1, "DD-PBE0": 2.7, "HISS": 2.2, "HSE06, relaxed": 3.1}, "range_in_decades": 1.1, "H's_rate_over_D's": 1.5}, "250 °C": {"prefactor_THz": 49.0, "log10_of_the_rate_per_second": {"r²SCAN": 6.2, "HSE06": 6.0, "DD-PBE0": 5.8, "HISS": 5.4, "HSE06, relaxed": 6.0}, "range_in_decades": 0.8, "H's_rate_over_D's": 1.3}, "400 °C": {"prefactor_THz": 42.0, "log10_of_the_rate_per_second": {"r²SCAN": 7.8, "HSE06": 7.7, "DD-PBE0": 7.5, "HISS": 7.2, "HSE06, relaxed": 7.7}, "range_in_decades": 0.6, "H's_rate_over_D's": 1.2}}}, {"hop": "from H on metal to a hydroxyl", "saddles_on_the_way": 3, "H_moves_Å": [2.05], "film's_change": {"furthest_move": "O by 1.28 Å", "move_over_0.5_Å": "4 O, 1 Ga and 2 Zn", "bonds_broken": "3 Ga–O and 2 Zn–O", "bonds_made": "2 Ga–O and 1 Zn–O"}, "saddle": {"its_unstable_mode_moves_most": "H", "hydrogen": [{"nearest_O_Å": 1.461, "its_metals": "Ga at 1.68 Å (3 O), Zn at 1.75 Å (3 O)", "Bader_charge_e": -0.1}], "atoms_within_3.5_Å_of_the_moving_H_xyz": "H 0.00 0.00 0.00; O -0.30 -0.79 1.19; Ga 1.57 0.59 -0.16; Zn -0.85 1.31 -0.78; O 2.43 -0.90 0.44; Ga 1.07 -2.01 1.36; O -2.40 0.14 -1.21; Zn -2.12 -1.00 1.41; O 1.71 1.66 1.39; O -1.03 2.51 0.82; O 2.44 1.04 -1.79; O -0.14 2.37 -2.29; Ga -1.54 1.80 2.42; O -1.54 -2.93 -0.87", "imaginary_wavenumber_cm⁻¹": 929}, "end": {"hydrogen_is": "a hydroxyl", "hydrogen": [{"nearest_O_Å": 0.991, "next_O_Å": 2.63, "between_those_O_Å": 2.84, "nearest_O's_metals": "Zn at 1.89 Å (3 O), Ga at 1.91 Å (5 O)", "Bader_charge_e": 0.49}], "trapped_electrons": {"of_the_highest_filled_level": "Ga with 3 O has 21% (and gains 0.73 e), Zn with 3 O has 17% (and gains 0.38 e)", "closest_of_those_metals": "Ga–Zn at 2.42 Å, against 2.95 in the perfect film"}}, "end_over_the_start_eV": {"r²SCAN": 0.21, "HSE06": 0.2, "DD-PBE0": 0.26, "HISS": 0.3, "HSE06, relaxed": 0.2}, "barrier_eV": {"r²SCAN": 0.81, "HSE06": 0.88, "DD-PBE0": 0.94, "HISS": 0.96, "HSE06, relaxed": 0.88}, "barrier's_range_across_methods": {"eV": 0.15, "percent_of_their_mean": 17}, "zero-point_change_eV": -0.07, "rates": {"100 °C": {"prefactor_THz": 170.0, "log10_of_the_rate_per_second": {"r²SCAN": 3.3, "HSE06": 2.4, "DD-PBE0": 1.5, "HISS": 1.3, "HSE06, relaxed": 2.3}, "range_in_decades": 2.0, "H's_rate_over_D's": 2.4}, "250 °C": {"prefactor_THz": 92.0, "log10_of_the_rate_per_second": {"r²SCAN": 6.2, "HSE06": 5.5, "DD-PBE0": 4.9, "HISS": 4.8, "HSE06, relaxed": 5.5}, "range_in_decades": 1.4, "H's_rate_over_D's": 1.8}, "400 °C": {"prefactor_THz": 72.0, "log10_of_the_rate_per_second": {"r²SCAN": 7.8, "HSE06": 7.3, "DD-PBE0": 6.8, "HISS": 6.7, "HSE06, relaxed": 7.3}, "range_in_decades": 1.1, "H's_rate_over_D's": 1.6}}}]}], "note_on_the_runs": "A run of rough relaxations has up to four, with the time of all and the steps of the longest.", "run_times": ["rough r²SCAN relaxations of a search, in our DFT code, 9 runs (168 atoms): 496 to 1,029 s each on 4 vCPUs (AMD EPYC, Intel Xeon).", "rough r²SCAN bands, with their saddles and descents, in our DFT code, 28 runs (168 atoms): 200 to 6,665 s each on 4 vCPUs (AMD EPYC, Intel Xeon).", "r²SCAN saddle search and single point, in our DFT code, 3 runs (168 atoms): 244 to 406 s each on 8 vCPUs (AMD EPYC, Intel Xeon).", "single points in HSE06, DD-PBE0, HISS, with the search for lower states, in our DFT code, 6 runs (168 atoms): 39 to 68 s each on one H100.", "HSE06 saddle search and single point, in our DFT code, 3 runs (168 atoms): 25 to 32 s each on one H100.", "r²SCAN relaxation and single point, in our DFT code, 3 runs (168 atoms): 230 to 334 s each on 8 vCPUs (AMD EPYC, Intel Xeon).", "HSE06 relaxation and single point, in our DFT code, 3 runs (168 atoms): 21 to 27 s each on one H100.", "the whole cell's rough r²SCAN force constants, by finite differences, in our DFT code, 4 runs (168 atoms): 181 to 201 s each on one H100."]}